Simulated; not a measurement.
{"material": "I4/mmm ZrAl₃(001) on Fm-3m CaSe(100)", "family": "metals on semiconductors and insulators", "design": {"substrate": "CaSe", "film": "ZrAl3", "fit": 1}, "method": "One abrupt interface between two stoichiometric slabs in vacuum, at 0 K, with the film strained to the substrate. Indices are on the axes of each space group's standard setting. Each crystal was relaxed beforehand in r²SCAN+rVV10 in VASP. The learned potential PET-MAD ranked its faces and endings, and with D3 chose the arrangement, and but for magnetic metals and some other magnets set the film's thinning and inner displacements and each slab's far face, which DFT holds as they are. r²SCAN+rVV10 in our DFT code (PAW, 480 eV, dipole correction) relaxed up to 6 Å on each side of the interface, and the same atoms of each slab alone, for up to three pairs of endings. The values are those of the pair with the highest work of separation less the cost of its two cuts, which is the potential's less what the bare slabs gain in DFT. Band edges are those of the unstrained bulk crystals in HSE06, plus any spin–orbit shift from r²SCAN in VASP, lined up by the atoms' potentials in each slab's middle, and followed to the interface along any field there.", "check_against_measurements": {"summary": "The barriers were compared with published measurements on 249 pairs, whatever face was measured and with a pair's two barriers related by its measured gap, and were 0.45 eV off for electrons and 0.53 for holes (root mean square), with the largest misses on wide gaps. Their differences between two substrates under one metal beat predicting none, though for electrons only narrowly without the gaps of over 5 eV, but those between two metals on one substrate didn't: they were 0.44 eV off against 0.38, though 70% of those measured at 0.2 eV or more had the right sign. The works were compared with those of 62 pairs, mostly from liquid drops on ceramics or glass and then raised by 28% (the median by which the solid metals' calculated surface energies exceed their liquids' measured surface tensions), and were 0.76 J/m² too high on average, most of all on nitrides, SiC and diamond, and their differences were worse than predicting none (1.04 against 0.54 J/m²). The dipole is unchecked. Where two metals' barriers were calculated to differ by 0.65 eV or more, the measured difference was typically a third of that, so a ranking of metals is the calculation's, and may not hold in real contacts. The 25 electron barriers that were calculated at 0.6 eV or less, with 1.5 eV or more for holes, were 0.5 eV too low on average. About a fifth of the library was added after this comparison: most of its magnets, ordered alloys and semimetals, every crystal of over 24 atoms, and those with Pr, Nd or a noble gas. Eleven electron barriers with those metals, seven of them Cr's, were then 0.77 eV off, or 0.43 without Cr on BN, which was 2.2 eV too low. Three more were stopped unfinished.", "properties": {"electron barrier": {"bar": "missed, with an error in a change of substrate of 0.63 eV, against a bar of 0.40 and 1.31 for predicting no change", "least_change_taken_as_resolved": "0.65 eV"}, "hole barrier": {"bar": "missed, with an error in a change of substrate of 0.80 eV, against a bar of 0.40 and 1.71 for predicting no change", "least_change_taken_as_resolved": "0.8 eV"}}, "failed": {"a barrier's change between two metals on one substrate": "an error of 0.44 eV, against a bar of 0.40 and 0.38 for predicting no change", "work of separation": "an error in a change of 1.04 J/m², against a bar of 0.45 and 0.54 for predicting no change"}}, "known_limit": "Against measurements of liquid metals on crystals with a gap, this method's works of separation did worse than predicting no change. They are those of ideal, clean faces, and can be many times the measured ones, above all on diamond, SiC and nitrides. Our DFT code often warns that a k-mesh, which is shifted off Γ, lacks the crystal's symmetry. For 107 bulk crystals with that warning, the HSE06 gaps were within 0.1 eV of VASP's. Its effect on the slabs is untested.", "warnings": ["Nothing tests how far the two crystals would react in time, or whether this interface could be grown. Other faces, endings or oxygen contents can give very different values."], "substrate": {"formula": "CaSe", "space_group": "Fm-3m", "lattice_lengths_A": [5.92, 5.92, 5.92], "face": "(100)", "cells_in_the_ending": 1, "outer_planes_before_relaxing": "CaSe, CaSe at 3.0 Å", "on_the_relaxed_bare_face": "each element's outermost atom lies at a depth of 0.0 Å for Se and 0.1 Å for Ca", "hse06_gap_eV": 2.85, "r2scan_rvv10_gap_without_spin_orbit_coupling_eV": 2.46, "spin_orbit_coupling_included": true, "bare_ionisation_energy_eV": 5.04, "bare_electron_affinity_eV": 2.19}, "film": {"formula": "ZrAl3", "space_group": "I4/mmm", "lattice_lengths_A": [3.994, 3.994, 17.179], "face": "(001)", "cells_in_the_ending": 1, "outer_planes_before_relaxing": "ZrAl, Al₂ at 2.2 Å", "on_the_relaxed_bare_face": "each element's outermost atom lies at a depth of 0.0 Å for Al and 0.1 Å for Zr", "note": "The lattice lengths are the unstrained crystal's, and the bare levels the strained film's.", "bare_work_function_eV": 4.21}, "fit": "1 cell of ZrAl₃(001) on 1 of CaSe(100), with [100] along [011], in 17.5 Å² and 30 atoms; the film is strained by +4.8% and +4.8% in the plane and −2.7% along its normal", "values": {"electron_barrier_eV": 0.94, "hole_barrier_eV": 1.9, "work_of_separation_J_per_m2": 1.37, "shortest_distance_across_A": 2.81, "interface_dipole_eV": 1.07}, "standard_errors": {}, "definitions": {"electron_barrier_eV": "The substrate's conduction edge less the Fermi level.", "hole_barrier_eV": "The Fermi level less the substrate's valence edge.", "work_of_separation_J_per_m2": "The energy to part the interface into two relaxed slabs, with the film still strained.", "shortest_distance_across_A": "The shortest distance between an atom of the substrate and one of the film.", "interface_dipole_eV": "How far joining raises the film's levels against the substrate's, from where a common vacuum level puts them."}, "search": ["the learned potential PET-MAD, with D3's dispersion, relaxed 32 placings of 2 pairs of endings, and has a work of separation of 1.41 J/m² for this one", "CaSe ends, before relaxing and in one cell of its face, in CaSe, CaSe at 3.0 Å", "ZrAl₃ ends, before relaxing and in one cell of its face, in ZrAl, Al₂ at 2.2 Å"], "other_endings": ["in the same DFT with ZrAl₃ ending in Al₂, ZrAl at 2.2 Å, which ranks 0.72 J/m² behind: electron barrier 0.53 eV, hole barrier 2.32 eV, dipole +1.65 eV and work of separation 0.68 J/m², with a bare work function of 4.37 eV for ZrAl₃ and Al–Se nearest across (its joined cell's furthest atom, of Al, moved 0.22 Å)"], "bonding": "shortest distance across 2.81 Å (Zr–Se, the film's atom first); contacts within 1.17 times their covalent radii and 0.7 Å of both atoms' shortest: Zr–Se 5.7 per nm² at 2.81 Å, Al–Ca 5.7 per nm² at 3.06 Å", "structure": {"cell_A": [[4.186, 0.0, 0.0], [0.0, 4.186, 0.0], [0.0, 0.0, 50.4]], "symbols": "Ca Se Ca Se Ca Se Ca Se Ca Se Ca Se Ca Se Al Al Al Zr Al Al Zr Al Al Al Al Zr Al Al Zr Al", "substrate_atoms": 14, "positions_from_the_learned_potential_A": [[0.0, 4.19, 7.8], [2.09, 2.09, 7.69], [2.09, 2.09, 10.66], [4.18, 4.19, 10.7], [0.0, 0.0, 13.64], [2.09, 2.09, 13.64], [2.09, 2.09, 16.6], [0.0, 0.0, 16.6], [0.0, 0.0, 19.56], [2.09, 2.09, 19.56], [2.1, 2.09, 22.49], [0.01, 0.0, 22.52], [0.02, 0.01, 25.45], [2.11, 2.1, 25.46], [2.12, 0.01, 42.71], [0.04, 2.1, 42.71], [2.12, 2.1, 40.71], [0.03, 0.01, 40.61], [0.03, 2.1, 38.63], [2.12, 0.01, 38.63], [0.03, 0.01, 36.67], [2.12, 2.1, 36.53], [0.03, 2.1, 34.46], [2.13, 0.01, 34.46], [0.03, 0.01, 32.45], [2.13, 2.1, 32.26], [2.12, 0.01, 30.3], [0.03, 2.1, 30.3], [2.12, 2.1, 28.25], [0.03, 0.01, 28.49]], "relaxed_positions_A": [[0.0, 4.19, 7.8], [2.09, 2.09, 7.69], [2.09, 2.09, 10.66], [4.18, 4.19, 10.7], [0.0, 0.0, 13.64], [2.09, 2.09, 13.64], [2.09, 2.09, 16.6], [0.0, 0.0, 16.6], [0.0, 0.0, 19.56], [2.09, 2.09, 19.56], [2.1, 2.09, 22.51], [0.0, 0.0, 22.5], [0.01, 0.0, 25.42], [2.1, 2.1, 25.46], [2.1, 0.01, 42.77], [0.02, 2.1, 42.77], [2.11, 2.1, 40.77], [0.01, 0.01, 40.68], [0.01, 2.1, 38.7], [2.11, 0.01, 38.7], [0.02, 0.01, 36.74], [2.11, 2.1, 36.59], [0.02, 2.1, 34.53], [2.11, 0.01, 34.53], [0.02, 0.01, 32.45], [2.11, 2.1, 32.31], [2.11, 0.01, 30.32], [0.02, 2.1, 30.32], [2.11, 2.1, 28.27], [0.02, 0.0, 28.48]], "largest_force_eV_per_A": 0.011}, "run_times": ["structure search with the learned potential PET-MAD and D3 (30 atoms): 76 s on 16 vCPUs (Intel Xeon).", "r²SCAN+rVV10 potentials and edges of a bulk crystal in our DFT code (2 atoms): 9 s on 16 vCPUs (AMD EPYC).", "HSE06 band edges of a bulk crystal in our DFT code (2 atoms): 5 s on 16 vCPUs (AMD EPYC).", "r²SCAN+rVV10 relaxation of a slab in our DFT code, 5 runs (14 to 30 atoms): 18 to 105 s each on 16 vCPUs (Intel Xeon).", "r²SCAN+rVV10 single point of a slab in our DFT code, 5 runs (14 to 30 atoms): 10 to 87 s each on 16 vCPUs (Intel Xeon)."]}